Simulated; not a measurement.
{"film": "amorphous In–Ga oxide (In:Ga = 3:1)", "defect": "one Cl in place of an O", "series": "Cl atoms in place of O in amorphous In–Ga oxide (In:Ga = 3:1), from site to site", "method": "Plane-wave PAW DFT in our DFT code, at the one k-point (¼, ¼, ¼) and at the film's own fixed lattice. r²SCAN found the structures, with the middle of a smooth cutoff at 330 eV in the searches and then at 540 eV. HSE06, DD-PBE0 and HISS are single points at those structures, at 510 eV. DD-PBE0 has 1/ε∞ = 0.255 of exact exchange, by the film's calculated ε∞, and HISS is a double range-separated hybrid. An even number of electrons was relaxed without spin, and then tested for a lower magnetic state in r²SCAN, but not in the hybrids. \"HSE06, relaxed\" is no single point, but has each structure converged again in HSE06. At each charge DFT relaxed starting structures about the site. Where a first round of those gave a form of the wanted sort, with an even number of electrons, a learned potential proposed more. The lowest form of that sort was taken, which needn't be the lowest in the cell. Where hops were searched, it then settled, step by step, into any lower minimum that it reaches with its charge kept, either over less than 0.2 eV or, if that minimum is no hop away, by a way no higher than its lowest hop. The film wasn't annealed about it. At +1 it's the ion Cl⁻ at the chosen O's site, or within 2.5 Å of it. At −1, r²SCAN searched for a form that traps two further electrons on metals, of which one lies within 4.2 Å of that site or of the ion. Where there is none, or the level (+1/−1) lies over the conduction edge, it's a shallow donor as far as this search shows, and any such trap is at most metastable. Its starts had the ion at or beside its site, so that form and level are for an ion that has had no time to diffuse away. Parting into a neutral vacancy and a distant ion is often lower, and is estimated apart, where both were calculated. That adds the vacancy's formation energy to that of the added ion that is its cell's lowest in r²SCAN, with no interaction or barrier. Charge 0 wasn't searched, since all three traps of one electron that we tested gave it to the band in a larger cell. A hop moves the defect by over 1.5 Å, or changes which anions are bonded to each other. It keeps its charge all the way, and in r²SCAN has a barrier back of at least 0.15 eV. Ways on which the charge leaves for a band weren't aimed at, and don't count. A move of under 2.5 Å counts only if the ion both loses a metal and gains one. Changing places with an O was hardly searched. A hop may only cross the void that it's in, and leaving that can take several times as much, so the lowest doesn't show how mobile it is. Its hops were aimed at places between the film's atoms. Most leave its own site vacant, though an O may move in. Those by way of a second vacancy, which may be far lower, weren't searched. A hop's barrier is r²SCAN's highest saddle over the start, with no zero-point energy or correction for images. Where it has several, those within 0.1 eV of that one were tested too, and some lower ones, as where its prefactor is large. Its rate adds the waiting time over any of them that lengthens the wait by a quarter or more in some method. An untested one may still be the slowest. A rate is along that one way, and counts no time in any minimum but the start. A hop's end may fall further. A single hop may be undone, so these aren't the activation energies of diffusion. Climbing-image nudged elastic bands (NEBs) ran towards the likeliest neighbouring minima. A saddle was sought at each hump, and any that converged was relaxed down both sides, until saddles, or NEBs with no hump, joined the two ends, or a few rounds had run. The lowest hops found are given, with each sort of end in turn. Rates are from harmonic transition-state theory with quantum modes and no thermal expansion, times Skodje and Truhlar's tunnelling factor for a parabolic barrier. A prefactor is one saddle's rate divided by exp(−barrier/kT), so it includes the zero-point energy, which the barrier leaves out. Every method's rate has r²SCAN's prefactor, in which any other mode within 15 cm⁻¹ of zero counts as 15. The modes are the whole cell's, at the lower cutoff. Structures and charges are r²SCAN's. A way that was still unjoined after a few rounds of NEBs was dropped, unless those put it under every joined hop, in which case more were run. In, Ga and Zn count as bonded to O, F or N within 2.65, 2.35 and 2.5 Å, and to Cl within 0.35 more. Two anions are bonded within 2.1 Å, or 2.3 with Cl. A metal's count of O leaves out an added O₂. Its bond to O is broken or made if it passes that length by 0.15 Å on both sides.", "film's_making": "The film is modelled by 8 cubic, periodic and stoichiometric cells of 180 atoms, with no surface and no hydrogen of their own. A learned potential cooled each from a melt, at 10 K/ps from 1,900 to 700 K, at no pressure. r²SCAN relaxed the cells to zero pressure, though a cube keeps a shear stress of about 1 GPa, and aged them: it put a vacancy (neutral, and +2) or a proton at each O, or a hydride beside each metal atom, relaxed, undid that and relaxed again, and kept any form that was over 0.04 eV lower with no O–O or metal–metal bond. A wider search can still find lower ones. A sputtered or ALD film isn't made so, and its structure may differ.", "known_errors": "At 14 sites of seven such defects in two compositions, r²SCAN's search was repeated with about twice the starts and paths. Two, of F and Cl in an O's place, found lower starts and hadn't ended. Of the others' 14 lowest barriers, eight stayed within 0.05 eV, and six fell, by 3 to 23%, so a lower hop is often missed. Converged again in cells four times as large, in r²SCAN at the lower cutoff, 13 barriers moved by 0.06 eV (root mean square; 4% of their mean), and one of them by about 20%. Another, which moves 26 atoms, didn't converge there. At the same structures, 94 r²SCAN barriers, none of them O₂'s, differed in VASP by 0.05 eV (root mean square; 4% of their mean), and the oxide ion's by 9%. Against the RPA at the same structures, 131 barriers of F, Cl, N₂ and the oxide ion differed by 8% in r²SCAN, 4% in HSE06, 5% in DD-PBE0 and 14% in HISS (root mean squares, over their mean of 1.3 eV). These defects' prefactors weren't tested, and nor was the harmonic approximation.", "lab_check": "We know of no measured barrier or rate that is surely this defect's, so these values are unchecked.", "cell": {"atoms": "In54 Ga18 O108", "side_Å": 13.35, "film's_density_g/cm³": 6.51}, "site": "cell 3, site 142 (InGa2), an O that was chosen at random, apart from its cell's others", "charges": [{"charge": "+1", "start": {"it_is": "a chloride ion", "its_anions": [{"atom": "Cl", "its_metals_(and_how_many_O_each_has)": "Ga at 2.33 Å (4 O), Ga at 2.67 Å (4 O), In at 2.80 Å (5 O), In at 2.91 Å (6 O)", "Bader_charge_e": -0.67}]}, "search": "18 relaxations at neighbouring places, 11 NEBs and 5 saddles, some of which may be the same", "hops": [{"hop": "Cl moves to another place", "its_move_Å": 2.0, "its_metals": {"kept": "none", "lost": "In2Ga2", "gained": "Ga2"}, "from_its_site_at_the_start_and_the_end_Å": [0.9, 2.8], "an_O_ends_within_1_Å_of_where_it_was": false, "saddles_on_the_way": 1, "film's_change": {"furthest_move": "O by 2.49 Å", "move_over_0.5_Å": "3 O, 1 Cl and 2 Ga", "bonds_broken": "2 In–O", "bonds_made": "3 In–O"}, "saddle": {"its_unstable_mode_moves_most": "O", "its_anions": [{"atom": "Cl", "its_metals_(and_how_many_O_each_has)": "Ga at 2.32 Å (4 O)", "Bader_charge_e": -0.68}], "moving_O's_metals": "Ga at 1.77 Å (4 O), Ga at 1.79 Å (4 O)", "atoms_within_3.5_Å_of_the_moving_O_xyz": "O 0.00 0.00 0.00; Ga -1.59 0.71 0.31; Ga 1.10 0.25 -1.39; O 0.95 2.02 -1.69; O -2.25 -0.44 1.62; Cl 0.65 -2.75 0.05; O 2.66 -0.61 -0.80; O -1.61 2.44 0.89; In 1.27 -0.01 2.92; O -2.96 1.08 -0.93; O 1.45 -0.50 -3.10", "imaginary_wavenumber_cm⁻¹": 109}, "end": {"it_is": "a chloride ion", "its_anions": [{"atom": "Cl", "its_metals_(and_how_many_O_each_has)": "Ga at 2.45 Å (4 O), Ga at 2.52 Å (4 O)", "Bader_charge_e": -0.67}]}, "end_over_the_start_eV": {"r²SCAN": 0.75, "HSE06": 0.67, "DD-PBE0": 0.67, "HISS": 0.64, "HSE06, relaxed": 0.68}, "barrier_eV": {"r²SCAN": 1.76, "HSE06": 1.64, "DD-PBE0": 1.64, "HISS": 1.54, "HSE06, relaxed": 1.63}, "barrier's_range_across_methods": {"eV": 0.22, "percent_of_their_mean": 13}, "zero-point_change_eV": 0.04, "rates": {"100 °C": {"prefactor_THz": 2.1, "log10_of_the_rate_per_second": {"r²SCAN": -11.5, "HSE06": -9.8, "DD-PBE0": -9.8, "HISS": -8.5, "HSE06, relaxed": -9.7}, "range_in_decades": 3.0}, "250 °C": {"prefactor_THz": 2.8, "log10_of_the_rate_per_second": {"r²SCAN": -4.5, "HSE06": -3.3, "DD-PBE0": -3.4, "HISS": -2.4, "HSE06, relaxed": -3.2}, "range_in_decades": 2.1}, "400 °C": {"prefactor_THz": 3.1, "log10_of_the_rate_per_second": {"r²SCAN": -0.7, "HSE06": 0.2, "DD-PBE0": 0.2, "HISS": 1.0, "HSE06, relaxed": 0.3}, "range_in_decades": 1.7}}}]}], "note_on_the_runs": "A run of rough relaxations has up to four, with the time of all and the steps of the longest.", "run_times": ["rough r²SCAN relaxations of a search, in our DFT code, 5 runs (180 atoms): 600 to 1,053 s each on 4 vCPUs (AMD EPYC, AMD EPYC 9755).", "rough r²SCAN bands, with their saddles and descents, in our DFT code, 11 runs (180 atoms): 278 to 4,979 s each on 4 vCPUs (AMD EPYC, AMD EPYC 9755, Intel Xeon).", "r²SCAN saddle search and single point, in our DFT code (180 atoms): 352 s on 8 vCPUs (AMD EPYC 9755).", "single points in HSE06, DD-PBE0, HISS, with the search for lower states, in our DFT code, 2 runs (180 atoms): 42 to 43 s each on one H100.", "HSE06 saddle search and single point, in our DFT code (180 atoms): 36 s on one H100.", "r²SCAN relaxation and single point, in our DFT code (180 atoms): 311 s on 8 vCPUs (AMD EPYC 9755).", "HSE06 relaxation and single point, in our DFT code (180 atoms): 24 s on one H100.", "the whole cell's rough r²SCAN force constants, by finite differences, in our DFT code, 2 runs (180 atoms): 202 to 236 s each on one H100."]}